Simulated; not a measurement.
{"material": "R-3c AlF₃(01-12) on P4/mmm K₂PdCl₄(001)", "family": "junctions of semiconductors and insulators", "design": {"substrate": "K2PdCl4", "film": "AlF3", "fit": 1}, "method": "One abrupt interface between two stoichiometric slabs in vacuum, at 0 K, with the film strained to the substrate. Indices are on the axes of each space group's standard setting. Each crystal was relaxed beforehand in r²SCAN+rVV10 in VASP. The learned potential PET-MAD ranked its faces and endings, and with D3 chose the arrangement, and but for magnetic metals and some other magnets set the film's thinning and inner displacements and each slab's far face, which DFT holds as they are. r²SCAN+rVV10 in our DFT code (PAW, 480 eV, dipole correction) relaxed up to 6 Å on each side of the interface, and the same atoms of each slab alone, for up to three pairs of endings. The values are those of the pair with the highest work of separation less the cost of its two cuts, which is the potential's less what the bare slabs gain in DFT. Band edges are those of the unstrained bulk crystals in HSE06, plus any spin–orbit shift from r²SCAN in VASP, lined up by the atoms' potentials in each slab's middle, and followed to the interface along any field there.", "check_against_measurements": {"summary": "The valence offsets were compared with published measurements on 103 pairs, whatever face was measured, and the conduction offsets on 40, many of them derived from measured gaps. They were 0.91 and 0.93 eV off (root mean square). Half of the valence offsets were within 0.38 eV, but 19 missed by over 1 eV, and the worst by 3.9 eV. Sorted afterwards, those with a face that is said to be made neutral by a partly filled plane, or with a warning of a field, did no better than predicting no change, and those with a gap of over 6 eV were about 1.2 eV off. The work and the dipole are unchecked. About a fifth of the library was added after this comparison: most of its magnets, ordered alloys and semimetals, every crystal of over 24 atoms, and those with Pr, Nd or a noble gas.", "properties": {"valence offset": {"bar": "missed, with a mean error in a change of 0.92 eV, against a bar of 0.35 and 1.76 for predicting no change", "least_change_taken_as_resolved": "0.95 eV"}, "conduction offset": {"bar": "missed, with a mean error in a change of 0.70 eV, against a bar of 0.35 and 1.42 for predicting no change", "least_change_taken_as_resolved": "0.95 eV"}}}, "known_limit": "Our DFT code often warns that a k-mesh, which is shifted off Γ, lacks the crystal's symmetry. For 107 bulk crystals with that warning, the HSE06 gaps were within 0.1 eV of VASP's. Its effect on the slabs is untested.", "warnings": ["Nothing tests how far the two crystals would react in time, or whether this interface could be grown. Other faces, endings or oxygen contents can give very different values."], "caution": "Some of these results are doubtful; see the notes after them.", "substrate": {"formula": "K2PdCl4", "space_group": "P4/mmm", "lattice_lengths_A": [7.004, 7.004, 4.011], "face": "(001)", "cells_in_the_ending": 1, "outer_planes_before_relaxing": "K, PdCl₄ at 2.0 Å (the cut goes through a plane of K₂, and leaves it partly filled, with K)", "on_the_relaxed_bare_face": "each element's outermost atom lies at a depth of 0.0 Å for K, 1.6 Å for Cl and 1.7 Å for Pd", "hse06_gap_eV": 3.05, "r2scan_rvv10_gap_without_spin_orbit_coupling_eV": 1.65, "spin_orbit_coupling_included": true, "bare_ionisation_energy_eV": 5.07, "bare_electron_affinity_eV": 2.02}, "film": {"formula": "AlF3", "space_group": "R-3c", "lattice_lengths_A": [4.795, 4.795, 12.48], "face": "(01-12)", "cells_in_the_ending": 1, "outer_planes_before_relaxing": "F, F₂ at 1.4 Å, Al₂ at 1.7 Å, F₂ at 2.1 Å (the cut goes through a plane of F₂, and leaves it partly filled, with F)", "on_the_relaxed_bare_face": "each element's outermost atom lies at a depth of 0.0 Å for F and 1.6 Å for Al", "note": "The lattice lengths are the unstrained crystal's, and the bare levels the strained film's.", "hse06_gap_eV": 10.75, "r2scan_rvv10_gap_without_spin_orbit_coupling_eV": 9.22, "spin_orbit_coupling_included": false, "bare_ionisation_energy_eV": 13.66, "bare_electron_affinity_eV": 2.92}, "fit": "2 cells of AlF₃(01-12) on 1 of K₂PdCl₄(001), with [20-2-1] along [100], in 49.1 Å² and 131 atoms; the film is strained by +3.3% and −0.9% in the plane and +0.3% along its normal", "values": {"valence_offset_eV": -8.29, "conduction_offset_eV": -0.59, "work_of_separation_J_per_m2": 0.12, "shortest_distance_across_A": 2.87, "interface_dipole_eV": 0.31, "alignment": "staggered (type II), with the lower conduction edge in AlF₃ and the higher valence edge in K₂PdCl₄"}, "standard_errors": {}, "definitions": {"valence_offset_eV": "The film's valence edge less the substrate's.", "conduction_offset_eV": "The film's conduction edge less the substrate's.", "work_of_separation_J_per_m2": "The energy to part the interface into two relaxed slabs, with the film still strained.", "shortest_distance_across_A": "The shortest distance between an atom of the substrate and one of the film.", "interface_dipole_eV": "How far joining raises the film's levels against the substrate's, from where a common vacuum level puts them."}, "search": ["the learned potential PET-MAD, with D3's dispersion, relaxed 32 placings, and has a work of separation of 0.32 J/m² for this one", "K₂PdCl₄ ends, before relaxing and in one cell of its face, in K, PdCl₄ at 2.0 Å (the cut goes through a plane of K₂, and leaves it partly filled, with K)", "AlF₃ ends, before relaxing and in one cell of its face, in F, F₂ at 1.4 Å, Al₂ at 1.7 Å, F₂ at 2.1 Å (the cut goes through a plane of F₂, and leaves it partly filled, with F)"], "other_endings": [], "bonding": "shortest distance across 2.87 Å (F–K, the film's atom first); contacts within 1.17 times their covalent radii and 0.7 Å of both atoms' shortest: F–K 4.1 per nm² at 2.87–2.93 Å", "structure": {"cell_A": [[7.004, 0.0, 0.0], [0.0, 7.004, 0.0], [0.0, 0.0, 56.0]], "symbols": "K Pd Cl Cl Cl Cl K K Pd Cl Cl Cl Cl K K Pd Cl Cl Cl Cl K K Pd Cl Cl Cl Cl K K Pd Cl Cl Cl Cl K F F F Al Al F F F F F F Al Al F F F F F F Al Al F F F F F F Al Al F F F F F F Al Al F F F F F F Al Al F F F F F F Al Al F F F F F F Al Al F F F F F F Al Al F F F F F F Al Al F F F F F F Al Al F F F F F F Al Al F F F", "substrate_atoms": 35, "positions_from_the_learned_potential_A": [[0.01, 3.5, 6.84], [7.0, 7.0, 8.58], [5.36, 5.36, 8.54], [1.64, 1.63, 8.54], [1.64, 5.36, 8.55], [5.36, 1.63, 8.52], [7.0, 3.5, 10.61], [3.5, 0.0, 10.5], [0.0, 0.0, 12.58], [5.37, 5.37, 12.58], [1.64, 1.64, 12.58], [1.64, 5.37, 12.58], [5.37, 1.64, 12.58], [0.0, 3.5, 14.58], [3.5, 0.0, 14.58], [0.0, 0.0, 16.59], [5.37, 5.37, 16.59], [1.64, 1.64, 16.59], [1.64, 5.37, 16.59], [5.37, 1.64, 16.59], [0.0, 3.5, 18.59], [3.5, 0.0, 18.59], [0.0, 0.0, 20.6], [5.37, 5.37, 20.6], [1.64, 1.64, 20.6], [1.64, 5.37, 20.6], [5.37, 1.64, 20.6], [6.99, 3.52, 22.75], [3.5, 0.01, 22.61], [7.0, 0.02, 24.56], [5.36, 5.39, 24.64], [1.64, 1.65, 24.61], [1.65, 5.4, 24.55], [5.35, 1.63, 24.57], [3.48, 0.03, 26.49], [1.47, 3.05, 49.16], [2.92, 5.9, 47.7], [1.46, 0.88, 47.73], [1.23, 2.7, 47.55], [1.27, 6.21, 47.2], [6.53, 6.43, 47.15], [0.95, 4.48, 47.1], [1.64, 6.52, 45.54], [4.53, 5.89, 45.68], [6.62, 5.81, 44.18], [1.68, 4.38, 44.19], [1.36, 6.12, 43.82], [1.36, 2.62, 43.9], [3.12, 6.45, 43.55], [1.04, 0.87, 43.54], [1.75, 2.88, 42.12], [1.12, 5.73, 42.12], [3.25, 5.66, 40.71], [1.83, 0.74, 40.72], [1.5, 2.48, 40.39], [1.5, 5.99, 40.39], [6.76, 6.31, 40.08], [1.18, 4.23, 40.07], [1.89, 6.25, 38.66], [4.76, 5.59, 38.66], [6.89, 5.52, 37.24], [1.97, 4.1, 37.25], [1.64, 5.85, 36.92], [1.64, 2.35, 36.92], [3.4, 6.17, 36.61], [1.32, 0.59, 36.6], [2.03, 2.6, 35.19], [1.4, 5.45, 35.19], [3.5, 5.4, 33.73], [2.07, 0.45, 33.73], [1.75, 2.21, 33.51], [1.75, 5.7, 33.42], [0.01, 6.01, 33.1], [1.45, 3.95, 33.1], [2.09, 5.93, 31.59], [4.99, 5.27, 31.77], [0.11, 5.38, 30.06], [2.16, 3.85, 30.11], [1.92, 5.65, 29.77], [5.38, 5.6, 30.14], [3.75, 5.96, 29.58], [1.68, 0.47, 29.55], [1.8, 5.42, 28.11], [4.97, 6.55, 49.16], [6.42, 2.4, 47.7], [4.96, 4.38, 47.73], [4.73, 6.2, 47.55], [4.77, 2.71, 47.2], [3.03, 2.93, 47.15], [4.45, 0.98, 47.1], [5.14, 3.02, 45.54], [1.02, 2.38, 45.68], [3.12, 2.31, 44.18], [5.18, 0.88, 44.19], [4.87, 2.62, 43.82], [4.86, 6.12, 43.9], [6.62, 2.95, 43.55], [4.54, 4.37, 43.54], [5.25, 6.38, 42.12], [4.62, 2.22, 42.12], [6.76, 2.16, 40.71], [5.33, 4.24, 40.72], [5.01, 5.98, 40.39], [5.01, 2.49, 40.39], [3.26, 2.81, 40.08], [4.68, 0.73, 40.07], [5.39, 2.74, 38.66], [1.26, 2.09, 38.66], [3.39, 2.02, 37.24], [5.47, 0.6, 37.25], [5.14, 2.34, 36.92], [5.15, 5.85, 36.92], [6.9, 2.67, 36.61], [4.82, 4.09, 36.6], [5.53, 6.11, 35.19], [4.9, 1.95, 35.19], [7.0, 1.9, 33.77], [5.57, 3.95, 33.76], [5.26, 5.71, 33.51], [5.26, 2.2, 33.43], [3.5, 2.5, 33.11], [4.96, 0.44, 33.1], [5.61, 2.45, 31.64], [1.43, 1.82, 31.77], [3.57, 1.89, 30.26], [5.7, 0.33, 30.27], [5.37, 2.11, 29.83], [1.83, 2.13, 30.14], [0.18, 2.41, 29.58], [5.16, 3.93, 29.57], [5.02, 1.67, 28.24]], "relaxed_positions_A": [[0.01, 3.5, 6.84], [7.0, 7.0, 8.58], [5.36, 5.36, 8.54], [1.64, 1.63, 8.54], [1.64, 5.36, 8.55], [5.36, 1.63, 8.52], [7.0, 3.5, 10.61], [3.5, 0.0, 10.5], [0.0, 0.0, 12.58], [5.37, 5.37, 12.58], [1.64, 1.64, 12.58], [1.64, 5.37, 12.58], [5.37, 1.64, 12.58], [0.0, 3.5, 14.58], [3.5, 0.0, 14.58], [0.0, 0.0, 16.59], [5.37, 5.37, 16.59], [1.64, 1.64, 16.59], [1.64, 5.37, 16.59], [5.37, 1.64, 16.59], [0.0, 3.5, 18.59], [3.5, 0.0, 18.59], [0.0, 0.0, 20.6], [5.37, 5.37, 20.6], [1.64, 1.64, 20.6], [1.64, 5.37, 20.6], [5.37, 1.64, 20.6], [6.99, 3.5, 22.69], [3.5, 0.01, 22.58], [6.98, 0.01, 24.67], [5.37, 5.35, 24.7], [1.58, 1.68, 24.79], [1.63, 5.4, 24.58], [5.33, 1.64, 24.66], [3.47, -0.02, 26.33], [1.48, 3.05, 49.11], [2.93, 5.89, 47.65], [1.47, 0.87, 47.68], [1.24, 2.69, 47.5], [1.28, 6.21, 47.15], [6.54, 6.43, 47.1], [0.96, 4.47, 47.05], [1.65, 6.52, 45.49], [4.54, 5.88, 45.63], [6.63, 5.81, 44.13], [1.69, 4.37, 44.14], [1.37, 6.11, 43.77], [1.37, 2.61, 43.85], [3.13, 6.45, 43.5], [1.05, 0.86, 43.49], [1.76, 2.88, 42.07], [1.13, 5.72, 42.07], [3.26, 5.66, 40.66], [1.84, 0.73, 40.67], [1.52, 2.48, 40.34], [1.52, 5.98, 40.34], [6.77, 6.31, 40.03], [1.19, 4.22, 40.02], [1.9, 6.24, 38.61], [4.77, 5.58, 38.61], [6.91, 5.52, 37.19], [1.98, 4.1, 37.2], [1.65, 5.84, 36.87], [1.65, 2.34, 36.87], [3.41, 6.17, 36.56], [1.33, 0.58, 36.55], [2.04, 2.6, 35.14], [1.41, 5.44, 35.14], [3.51, 5.41, 33.69], [2.07, 0.45, 33.7], [1.76, 2.21, 33.43], [1.77, 5.71, 33.35], [0.02, 6.0, 33.08], [1.47, 3.95, 33.08], [2.08, 5.94, 31.56], [5.03, 5.28, 31.72], [0.12, 5.4, 30.01], [2.15, 3.86, 30.09], [1.92, 5.65, 29.69], [5.39, 5.6, 30.06], [3.74, 5.95, 29.59], [1.71, 0.47, 29.5], [1.82, 5.39, 28.06], [4.98, 6.55, 49.11], [6.43, 2.39, 47.65], [4.97, 4.37, 47.68], [4.74, 6.19, 47.5], [4.78, 2.7, 47.15], [3.04, 2.92, 47.1], [4.47, 0.97, 47.05], [5.15, 3.02, 45.49], [1.04, 2.38, 45.63], [3.13, 2.3, 44.13], [5.19, 0.87, 44.14], [4.88, 2.61, 43.77], [4.87, 6.12, 43.85], [6.63, 2.94, 43.5], [4.56, 4.36, 43.49], [5.26, 6.38, 42.07], [4.63, 2.22, 42.07], [6.77, 2.15, 40.66], [5.35, 4.23, 40.67], [5.02, 5.98, 40.34], [5.02, 2.48, 40.34], [3.27, 2.8, 40.03], [4.69, 0.72, 40.02], [5.4, 2.74, 38.61], [1.27, 2.08, 38.61], [3.4, 2.01, 37.19], [5.48, 0.59, 37.2], [5.16, 2.34, 36.87], [5.16, 5.84, 36.87], [6.91, 2.67, 36.56], [4.83, 4.09, 36.55], [5.54, 6.1, 35.14], [4.91, 1.94, 35.14], [7.01, 1.91, 33.73], [5.57, 3.95, 33.74], [5.27, 5.71, 33.44], [5.27, 2.2, 33.36], [3.51, 2.5, 33.09], [4.97, 0.44, 33.08], [5.62, 2.46, 31.61], [1.45, 1.83, 31.72], [3.58, 1.92, 30.26], [5.7, 0.33, 30.26], [5.37, 2.1, 29.77], [1.84, 2.13, 30.05], [0.17, 2.4, 29.57], [5.16, 3.92, 29.55], [4.99, 1.62, 28.22]], "largest_force_eV_per_A": 0.079}, "notes_on_the_results": {"warnings": ["K₂PdCl₄'s bare levels, and so the dipole, are those of its partly filled plane, and may be far from a real surface's. So may the line-up, where the crystals hardly bond.", "AlF₃'s bare levels, and so the dipole, are those of its partly filled plane, and may be far from a real surface's. So may the line-up, where the crystals hardly bond."]}, "run_times": ["structure search with the learned potential PET-MAD and D3 (131 atoms): 495 s on 16 vCPUs (Intel Xeon).", "r²SCAN+rVV10 potentials and edges of a bulk crystal in our DFT code, 2 runs (7 to 8 atoms): 6 to 9 s each on 16 vCPUs (AMD EPYC, Intel Xeon).", "HSE06 band edges of a bulk crystal in our DFT code, 2 runs (7 to 8 atoms): 6 to 10 s each on 16 vCPUs (AMD EPYC, Intel Xeon).", "r²SCAN+rVV10 relaxation of a slab in our DFT code, 3 runs (35 to 131 atoms): 22 to 817 s each on 16 vCPUs (AMD EPYC, Intel Xeon).", "r²SCAN+rVV10 single point of a slab in our DFT code, 3 runs (35 to 131 atoms): 24 to 127 s each on 16 vCPUs (AMD EPYC)."]}